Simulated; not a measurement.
{"series": "Covers on the 0.68 nm (11-20) film of Ru (hcp)", "what_changes": "the element on its upper face, at 5.0 atoms per nm²", "about": "These values are gathered from the members' own records, and the series may have further members that aren't given here. A pair of members is compared in the methods that have both. The methods disagree on it if two put it in opposite orders, each by more than any stated margin, and it's otherwise too close to tell if one is within that margin. Signs are counted likewise. A percentage is null where the mean size is within the margin. Agreement between methods doesn't show that they're right.", "quantities": [{"quantity": "the change in the ballistic conductance along [0001], in % of the bare film's", "methods_and_checks": ["Plane-wave DFT in VASP, for perfect, free-standing cuts through the crystal, relaxed in r²SCAN, and scaled to each other method's lattice. The cover has one atom in each repeat of the bare film, or 5.0 per nm². It's perfectly ordered, so it changes the bands but scatters nothing. Its atoms lie 4.3 Å apart, in rows that are 4.7 Å apart and run at 0° to [0001] and 90° to [1-100]. Sizes are nominal. The ballistic conductance counts the open channels at 300 K, and isn't a resistivity. It hasn't been checked against measurements."], "members": [{"member": "Cl", "note": "It has moments in r²SCAN, unlike the bulk in these runs. r²SCAN tends to overestimate a metal's moments, so they may be too large or spurious. The methods differ by over half on the largest moment, which is part of their spread.", "r²SCAN": -24.0, "PBEsol": -28.0, "RPBE": -36.0}, {"member": "F", "note": "It has moments in r²SCAN, unlike the bulk in these runs. r²SCAN tends to overestimate a metal's moments, so they may be too large or spurious. The methods differ by over half on the largest moment, which is part of their spread.", "r²SCAN": -24.0, "PBEsol": -23.0, "RPBE": -34.0}, {"member": "H", "note": "It has moments in r²SCAN, unlike the bulk in these runs. r²SCAN tends to overestimate a metal's moments, so they may be too large or spurious. The methods differ by over half on the largest moment, which is part of their spread.", "r²SCAN": -16.0, "PBEsol": -18.0, "RPBE": -32.0}, {"member": "N", "note": "It has moments in r²SCAN, unlike the bulk in these runs. r²SCAN tends to overestimate a metal's moments, so they may be too large or spurious. The methods differ by over half on the largest moment, which is part of their spread.", "r²SCAN": -12.0, "PBEsol": -31.0, "RPBE": -31.0}, {"member": "O", "note": "It has moments in r²SCAN, unlike the bulk in these runs. r²SCAN tends to overestimate a metal's moments, so they may be too large or spurious. The methods differ by over half on the largest moment, which is part of their spread.", "r²SCAN": -26.0, "PBEsol": -33.0, "RPBE": -36.0}], "agreement": {"margin": 3.0, "all methods": {"on_each_member's_sign": {"agree": 5, "disagree": 0}, "on_each_pair's_order": {"agree": 2, "disagree": 2, "too_close_to_tell": 6}}, "PBEsol against r²SCAN": {"on_each_member's_sign": {"agree": 5, "disagree": 0}, "on_each_pair's_order": {"agree": 3, "disagree": 2, "too_close_to_tell": 5}, "mean_difference": -6.2, "mean_absolute_difference_as_percent_of_the_mean_size": 32.4, "mean_absolute_difference_in_changes_between_members_as_percent_of_their_mean_size": 125.0}, "RPBE against r²SCAN": {"on_each_member's_sign": {"agree": 5, "disagree": 0}, "on_each_pair's_order": {"agree": 4, "disagree": 0, "too_close_to_tell": 6}, "mean_difference": -13.4, "mean_absolute_difference_as_percent_of_the_mean_size": 65.7, "mean_absolute_difference_in_changes_between_members_as_percent_of_their_mean_size": 66.7}}}, {"quantity": "the change in the ballistic conductance along [1-100], in % of the bare film's", "methods_and_checks": ["Plane-wave DFT in VASP, for perfect, free-standing cuts through the crystal, relaxed in r²SCAN, and scaled to each other method's lattice. The cover has one atom in each repeat of the bare film, or 5.0 per nm². It's perfectly ordered, so it changes the bands but scatters nothing. Its atoms lie 4.3 Å apart, in rows that are 4.7 Å apart and run at 0° to [0001] and 90° to [1-100]. Sizes are nominal. The ballistic conductance counts the open channels at 300 K, and isn't a resistivity. It hasn't been checked against measurements."], "members": [{"member": "Cl", "note": "It has moments in r²SCAN, unlike the bulk in these runs. r²SCAN tends to overestimate a metal's moments, so they may be too large or spurious. The methods differ by over half on the largest moment, which is part of their spread.", "r²SCAN": -11.0, "PBEsol": -19.0, "RPBE": -28.0}, {"member": "F", "note": "It has moments in r²SCAN, unlike the bulk in these runs. r²SCAN tends to overestimate a metal's moments, so they may be too large or spurious. The methods differ by over half on the largest moment, which is part of their spread.", "r²SCAN": -9.0, "PBEsol": -15.0, "RPBE": -25.0}, {"member": "H", "note": "It has moments in r²SCAN, unlike the bulk in these runs. r²SCAN tends to overestimate a metal's moments, so they may be too large or spurious. The methods differ by over half on the largest moment, which is part of their spread.", "r²SCAN": -4.0, "PBEsol": -10.0, "RPBE": -28.0}, {"member": "N", "note": "It has moments in r²SCAN, unlike the bulk in these runs. r²SCAN tends to overestimate a metal's moments, so they may be too large or spurious. The methods differ by over half on the largest moment, which is part of their spread.", "r²SCAN": -4.0, "PBEsol": -16.0, "RPBE": -25.0}, {"member": "O", "note": "It has moments in r²SCAN, unlike the bulk in these runs. r²SCAN tends to overestimate a metal's moments, so they may be too large or spurious. The methods differ by over half on the largest moment, which is part of their spread.", "r²SCAN": -33.0, "PBEsol": -26.0, "RPBE": -37.0}], "agreement": {"margin": 3.0, "all methods": {"on_each_member's_sign": {"agree": 5, "disagree": 0}, "on_each_pair's_order": {"agree": 4, "disagree": 0, "too_close_to_tell": 6}}, "PBEsol against r²SCAN": {"on_each_member's_sign": {"agree": 5, "disagree": 0}, "on_each_pair's_order": {"agree": 6, "disagree": 0, "too_close_to_tell": 4}, "mean_difference": -5.0, "mean_absolute_difference_as_percent_of_the_mean_size": 63.9, "mean_absolute_difference_in_changes_between_members_as_percent_of_their_mean_size": 61.5}, "RPBE against r²SCAN": {"on_each_member's_sign": {"agree": 5, "disagree": 0}, "on_each_pair's_order": {"agree": 4, "disagree": 0, "too_close_to_tell": 6}, "mean_difference": -16.4, "mean_absolute_difference_as_percent_of_the_mean_size": 134.4, "mean_absolute_difference_in_changes_between_members_as_percent_of_their_mean_size": 69.2}}}]}